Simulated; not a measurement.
{"material": "Fm-3m AcH₂(110) on I-42d MgGeP₂(001)", "family": "metals on semiconductors and insulators", "design": {"substrate": "MgGeP2", "film": "AcH2", "fit": 1}, "method": "One abrupt interface between two stoichiometric slabs in vacuum, at 0 K, with the film strained to the substrate. Indices are on the axes of each space group's standard setting. Each crystal was relaxed beforehand in r²SCAN+rVV10 in VASP. The learned potential PET-MAD ranked its faces and endings, and with D3 chose the arrangement, and but for magnetic metals and some other magnets set the film's thinning and inner displacements and each slab's far face, which DFT holds as they are. r²SCAN+rVV10 in our DFT code (PAW, 480 eV, dipole correction) relaxed up to 6 Å on each side of the interface, and the same atoms of each slab alone, for up to three pairs of endings. The values are those of the pair with the highest work of separation less the cost of its two cuts, which is the potential's less what the bare slabs gain in DFT. That pair's bare substrate is then looked up in a table, made once beforehand, of the slabs that this library's calculations relaxed for the same cut of that face. The lowest in the same cell and on the same k-mesh is taken, unless one on another mesh, or in a smaller cell that tiles this one, is clearly lower. Any with more paired anions is passed over. The table's slab is run as it stands, in this cell and on this k-mesh, and here it's 0.22 J/m² lower than the search's own. So the work of separation, the substrate's bare levels and the dipole are that slab's. The bare film is the search's own, and may not be its lowest. The field that carries the joined cell's band edges to the interface is still fitted with the search's own slab. Band edges are those of the unstrained bulk crystals in HSE06, plus any spin–orbit shift, lined up by the atoms' potentials in each slab's middle, and followed to the interface along any field there. The spin–orbit shifts of MgGeP₂ are from r²SCAN in VASP.", "check_against_measurements": {"summary": "The barriers were compared with published measurements on 249 pairs, whatever face was measured and with a pair's two barriers related by its measured gap, and were 0.45 eV off for electrons and 0.53 for holes (root mean square), with the largest misses on wide gaps. Their differences between two substrates under one metal beat predicting none, though for electrons only narrowly without the gaps of over 5 eV, but those between two metals on one substrate didn't: they were 0.44 eV off against 0.38, though 70% of those measured at 0.2 eV or more had the right sign. The works were compared with those of 62 pairs, mostly from liquid drops on ceramics or glass and then raised by 28% (the median by which the solid metals' calculated surface energies exceed their liquids' measured surface tensions), and were 0.76 J/m² too high on average, most of all on nitrides, SiC and diamond, and their differences were worse than predicting none (1.04 against 0.54 J/m²). The dipole is unchecked. Where two metals' barriers were calculated to differ by 0.65 eV or more, the measured difference was typically a third of that, so a ranking of metals is the calculation's, and may not hold in real contacts. The 25 electron barriers that were calculated at 0.6 eV or less, with 1.5 eV or more for holes, were 0.5 eV too low on average. About a fifth of the library was added after this comparison: most of its magnets, ordered alloys and semimetals, every crystal of over 24 atoms, and those with Pr, Nd or a noble gas. Eleven electron barriers with those metals, seven of them Cr's, were then 0.77 eV off, or 0.43 without Cr on BN, which was 2.2 eV too low. Three more were stopped unfinished.", "properties": {"electron barrier": {"bar": "missed, with an error in a change of substrate of 0.63 eV, against a bar of 0.40 and 1.31 for predicting no change", "least_change_taken_as_resolved": "0.65 eV"}, "hole barrier": {"bar": "missed, with an error in a change of substrate of 0.80 eV, against a bar of 0.40 and 1.71 for predicting no change", "least_change_taken_as_resolved": "0.8 eV"}}, "failed": {"a barrier's change between two metals on one substrate": "an error of 0.44 eV, against a bar of 0.40 and 0.38 for predicting no change", "work of separation": "an error in a change of 1.04 J/m², against a bar of 0.45 and 0.54 for predicting no change"}}, "known_limit": "Against measurements of liquid metals on crystals with a gap, this method's works of separation did worse than predicting no change. They are those of ideal, clean faces, and can be many times the measured ones, above all on diamond, SiC and nitrides. Our DFT code often warns that a k-mesh, which is shifted off Γ, lacks the crystal's symmetry. For 107 bulk crystals with that warning, the HSE06 gaps were within 0.1 eV of VASP's. Its effect on the slabs is untested.", "warnings": ["Nothing tests how far the two crystals would react in time, or whether this interface could be grown. Other faces, endings or oxygen contents can give very different values."], "caution": "Some of these results are doubtful; see the notes after them.", "substrate": {"formula": "MgGeP2", "space_group": "I-42d", "lattice_lengths_A": [5.746, 5.746, 10.588], "face": "(001)", "cells_in_the_ending": 1, "outer_planes_before_relaxing": "P, MgGe at 1.3 Å, P₂ at 2.6 Å (the cut goes through a plane of P₂, and leaves it partly filled, with P)", "on_the_relaxed_bare_face": "each element's outermost atom lies at a depth of 0.0 Å for P, 0.9 Å for Ge and 1.0 Å for Mg", "hse06_gap_eV": 2.09, "r2scan_rvv10_gap_without_spin_orbit_coupling_eV": 1.67, "spin_orbit_coupling_included": true, "bare_ionisation_energy_eV": 5.58, "bare_electron_affinity_eV": 3.5}, "film": {"formula": "AcH2", "space_group": "Fm-3m", "lattice_lengths_A": [5.901, 5.901, 5.901], "face": "(110)", "cells_in_the_ending": 1, "outer_planes_before_relaxing": "AcH₂, AcH₂ at 2.1 Å", "on_the_relaxed_bare_face": "each element's outermost atom lies at a depth of 0.0 Å for H and 0.1 Å for Ac", "note": "The lattice lengths are the unstrained crystal's, and the bare levels the strained film's.", "bare_work_function_eV": 1.74}, "fit": "4 cells of AcH₂(110) on 3 of MgGeP₂(001), with [1-10] along [110], in 99.0 Å² and 156 atoms; the film is strained by +3.3% and −2.6% in the plane and −0.8% along its normal", "values": {"electron_barrier_eV": 0.54, "hole_barrier_eV": 1.55, "work_of_separation_J_per_m2": 2.15, "shortest_distance_across_A": 1.92, "interface_dipole_eV": -2.3}, "standard_errors": {}, "definitions": {"electron_barrier_eV": "The substrate's conduction edge less the Fermi level.", "hole_barrier_eV": "The Fermi level less the substrate's valence edge.", "work_of_separation_J_per_m2": "The energy to part the interface into two relaxed slabs, with the film still strained.", "shortest_distance_across_A": "The shortest distance between an atom of the substrate and one of the film.", "interface_dipole_eV": "How far joining raises the film's levels against the substrate's, from where a common vacuum level puts them."}, "search": ["the learned potential PET-MAD, with D3's dispersion, relaxed 32 placings, and has a work of separation of 2.38 J/m² for this one, against its own bare slabs", "MgGeP₂ ends, before relaxing and in one cell of its face, in P, MgGe at 1.3 Å, P₂ at 2.6 Å (the cut goes through a plane of P₂, and leaves it partly filled, with P)", "AcH₂ ends, before relaxing and in one cell of its face, in AcH₂, AcH₂ at 2.1 Å"], "other_endings": [], "bonding": "shortest distance across 1.92 Å (H–Mg, the film's atom first); contacts within 1.17 times their covalent radii and 0.7 Å of both atoms' shortest: H–Mg 1.0 per nm² at 1.92 Å, Ac–P 16.2 per nm² at 3.01–3.55 Å, Ac–Ge 6.1 per nm² at 3.05–3.71 Å, Ac–Mg 1.0 per nm² at 3.58 Å", "structure": {"cell_A": [[5.746, 5.746, 0.0], [-11.491, 5.746, 0.0], [0.0, 0.0, 43.2]], "symbols": "P Mg Ge P P Mg Ge P P Mg Ge P P Mg Ge P P Mg Ge P P Mg Ge P P Mg Ge P P Mg Ge P P Mg Ge P P Mg Ge P P Mg Ge P P Mg Ge P P Mg Ge P P Mg Ge P P Mg Ge P P Mg Ge P P Mg Ge P P Mg Ge P P Mg Ge P P Mg Ge P P Mg Ge P Ac H H Ac H H Ac H H Ac H H Ac H H Ac H H Ac H H Ac H H Ac H H Ac H H Ac H H Ac H H Ac H H Ac H H Ac H H Ac H H Ac H H Ac H H Ac H H Ac H H Ac H H Ac H H Ac H H Ac H H", "substrate_atoms": 84, "positions_from_the_learned_potential_A": [[-9.71, 5.03, 6.86], [-3.16, 8.8, 8.15], [-5.31, 5.41, 8.5], [-4.48, 7.23, 9.64], [-7.01, 4.21, 9.54], [-2.8, 5.75, 10.89], [-5.76, 8.61, 11.0], [-1.44, 7.34, 12.3], [-4.28, 9.91, 12.25], [-5.75, 5.75, 13.6], [-2.87, 8.62, 13.6], [-7.36, 4.31, 14.93], [-4.14, 7.18, 14.93], [-5.75, 8.62, 16.25], [-2.87, 5.75, 16.25], [-4.31, 10.23, 17.57], [-1.44, 7.01, 17.57], [-2.87, 8.62, 18.9], [-5.75, 5.75, 18.9], [-4.39, 7.12, 20.23], [-6.88, 4.15, 20.21], [-2.92, 5.76, 21.84], [-5.72, 8.59, 21.4], [-1.43, 7.35, 23.33], [-4.36, 9.93, 22.72], [-5.94, 5.96, 24.31], [-3.09, 8.87, 24.32], [-4.7, 7.83, 25.61], [1.78, 5.03, 6.86], [2.58, 3.06, 8.15], [-5.31, 11.16, 8.5], [1.27, 1.48, 9.64], [-7.01, 9.96, 9.54], [-8.55, 5.75, 10.89], [-0.02, 2.87, 11.0], [-7.18, 7.34, 12.3], [1.46, 4.16, 12.25], [-11.49, 5.75, 13.6], [2.87, 2.87, 13.6], [4.14, 4.31, 14.93], [-9.88, 7.18, 14.93], [0.0, 2.87, 16.25], [-8.62, 5.75, 16.25], [1.44, 4.48, 17.57], [-7.18, 7.01, 17.57], [2.87, 2.87, 18.9], [0.0, 0.0, 18.9], [1.19, 1.47, 20.26], [-7.0, 10.05, 20.18], [-8.51, 5.62, 21.26], [-0.17, 3.02, 21.41], [-7.16, 7.25, 22.54], [1.43, 4.09, 22.67], [-10.65, 6.58, 22.99], [-8.78, 8.28, 23.82], [-7.89, 4.84, 25.56], [-3.96, 5.03, 6.86], [-3.16, 3.06, 8.15], [0.43, 5.41, 8.5], [1.27, 7.23, 9.64], [-1.27, 4.21, 9.54], [2.94, 5.75, 10.89], [-0.02, 8.61, 11.0], [-1.44, 1.6, 12.3], [-4.28, 4.16, 12.25], [0.0, 5.75, 13.6], [-2.87, 2.87, 13.6], [-1.61, 4.31, 14.93], [1.61, 7.18, 14.93], [-5.75, 2.87, 16.25], [2.87, 5.75, 16.25], [-4.31, 4.48, 17.57], [-1.44, 1.26, 17.57], [-2.87, 2.87, 18.9], [0.0, 5.75, 18.9], [1.26, 7.18, 20.3], [-1.43, 4.46, 20.2], [2.9, 5.74, 21.51], [0.06, 8.58, 21.76], [-1.47, 1.66, 22.81], [-4.29, 4.09, 23.32], [0.41, 5.56, 24.37], [-2.44, 2.86, 24.51], [2.39, 6.65, 25.5], [-1.99, 2.08, 36.29], [0.44, 2.52, 36.34], [-1.55, 4.51, 36.34], [-2.71, 5.67, 34.37], [-3.06, 3.14, 34.37], [-0.93, 1.02, 34.37], [-1.99, 2.07, 32.28], [0.53, 2.43, 32.31], [-1.63, 4.59, 32.32], [-2.7, 5.65, 30.3], [-3.06, 3.14, 30.27], [-0.93, 1.01, 30.22], [-2.05, 2.07, 28.14], [0.45, 2.53, 28.34], [-1.55, 4.61, 28.21], [-2.78, 5.63, 26.18], [-3.77, 3.83, 27.67], [-0.72, 0.94, 26.48], [-3.42, 9.26, 36.29], [-6.74, 3.96, 36.34], [-8.73, 5.95, 36.34], [-9.89, 7.1, 34.37], [-4.49, 10.32, 34.37], [-2.36, 8.2, 34.37], [-3.42, 9.25, 32.28], [-6.66, 3.86, 32.31], [-8.82, 6.03, 32.32], [-9.89, 7.13, 30.36], [-4.5, 10.33, 30.23], [-2.36, 8.18, 30.25], [-3.43, 9.23, 28.1], [-6.6, 3.89, 28.28], [-8.77, 6.02, 28.37], [-9.86, 7.13, 26.43], [-4.88, 10.64, 26.89], [-1.63, 7.39, 27.59], [0.88, 4.95, 36.29], [3.31, 5.4, 36.34], [1.33, 7.38, 36.34], [-5.58, 2.79, 34.37], [-0.18, 6.01, 34.37], [1.95, 3.89, 34.37], [0.89, 4.94, 32.28], [3.4, 5.3, 32.31], [1.24, 7.47, 32.32], [-5.57, 2.79, 30.3], [-0.2, 6.03, 30.26], [1.96, 3.9, 30.22], [0.94, 5.02, 28.15], [3.49, 5.25, 28.21], [1.14, 7.47, 28.29], [0.12, 8.56, 26.11], [-0.36, 5.78, 26.1], [2.07, 3.8, 26.44], [-6.3, 6.39, 36.29], [-3.87, 6.83, 36.34], [-5.86, 8.82, 36.34], [-7.02, 9.98, 34.37], [-7.37, 7.45, 34.37], [-5.24, 5.32, 34.37], [-6.3, 6.38, 32.28], [-3.78, 6.74, 32.31], [-5.94, 8.9, 32.32], [-7.02, 9.98, 30.32], [-7.36, 7.45, 30.23], [-5.23, 5.32, 30.23], [-6.29, 6.4, 28.05], [-3.81, 6.63, 28.29], [-5.96, 8.91, 28.29], [-7.01, 10.05, 25.92], [-7.57, 7.81, 26.67], [-5.11, 5.12, 26.31]], "relaxed_positions_A": [[-9.71, 5.03, 6.86], [-3.16, 8.8, 8.15], [-5.31, 5.41, 8.5], [-4.48, 7.23, 9.64], [-7.01, 4.21, 9.54], [-2.8, 5.75, 10.89], [-5.76, 8.61, 11.0], [-1.44, 7.34, 12.3], [-4.28, 9.91, 12.25], [-5.75, 5.75, 13.6], [-2.87, 8.62, 13.6], [-7.36, 4.31, 14.93], [-4.14, 7.18, 14.93], [-5.75, 8.62, 16.25], [-2.87, 5.75, 16.25], [-4.31, 10.23, 17.57], [-1.44, 7.01, 17.57], [-2.87, 8.62, 18.9], [-5.75, 5.75, 18.9], [-4.38, 7.11, 20.23], [-6.86, 4.13, 20.16], [-2.93, 5.76, 21.87], [-5.7, 8.59, 21.42], [-1.46, 7.35, 23.37], [-4.29, 9.94, 22.66], [-5.96, 5.97, 24.35], [-3.12, 8.89, 24.33], [-4.75, 7.88, 25.64], [1.78, 5.03, 6.86], [2.58, 3.06, 8.15], [-5.31, 11.16, 8.5], [1.27, 1.48, 9.64], [-7.01, 9.96, 9.54], [-8.55, 5.75, 10.89], [-0.02, 2.87, 11.0], [-7.18, 7.34, 12.3], [1.46, 4.16, 12.25], [-11.49, 5.75, 13.6], [2.87, 2.87, 13.6], [4.14, 4.31, 14.93], [-9.88, 7.18, 14.93], [0.0, 2.87, 16.25], [-8.62, 5.75, 16.25], [1.44, 4.48, 17.57], [-7.18, 7.01, 17.57], [2.87, 2.87, 18.9], [0.0, 0.0, 18.9], [1.19, 1.49, 20.24], [-6.99, 10.04, 20.17], [-8.47, 5.64, 21.18], [-0.18, 3.02, 21.41], [-7.16, 7.25, 22.52], [1.42, 4.09, 22.69], [-10.61, 6.58, 22.98], [-8.74, 8.31, 23.85], [-7.93, 4.84, 25.6], [-3.96, 5.03, 6.86], [-3.16, 3.06, 8.15], [0.43, 5.41, 8.5], [1.27, 7.23, 9.64], [-1.27, 4.21, 9.54], [2.94, 5.75, 10.89], [-0.02, 8.61, 11.0], [-1.44, 1.6, 12.3], [-4.28, 4.16, 12.25], [0.0, 5.75, 13.6], [-2.87, 2.87, 13.6], [-1.61, 4.31, 14.93], [1.61, 7.18, 14.93], [-5.75, 2.87, 16.25], [2.87, 5.75, 16.25], [-4.31, 4.48, 17.57], [-1.44, 1.26, 17.57], [-2.87, 2.87, 18.9], [0.0, 5.75, 18.9], [1.28, 7.18, 20.28], [-1.44, 4.46, 20.2], [2.89, 5.71, 21.51], [0.07, 8.59, 21.79], [-1.46, 1.63, 22.79], [-4.26, 4.09, 23.37], [0.41, 5.6, 24.36], [-2.4, 2.83, 24.53], [2.39, 6.63, 25.52], [-1.97, 2.08, 36.35], [0.45, 2.52, 36.4], [-1.53, 4.51, 36.4], [-2.69, 5.66, 34.43], [-3.04, 3.13, 34.43], [-0.91, 1.01, 34.44], [-1.97, 2.07, 32.35], [0.54, 2.42, 32.38], [-1.62, 4.59, 32.38], [-2.7, 5.65, 30.38], [-3.04, 3.14, 30.29], [-0.91, 1.01, 30.25], [-2.07, 2.08, 28.14], [0.47, 2.51, 28.37], [-1.57, 4.65, 28.23], [-2.81, 5.64, 26.18], [-3.72, 3.76, 27.48], [-0.71, 0.97, 26.46], [-3.41, 9.26, 36.35], [-6.73, 3.96, 36.4], [-8.71, 5.94, 36.4], [-9.87, 7.1, 34.43], [-4.48, 10.32, 34.43], [-2.35, 8.19, 34.44], [-3.41, 9.25, 32.35], [-6.64, 3.86, 32.38], [-8.8, 6.03, 32.38], [-9.88, 7.1, 30.4], [-4.47, 10.32, 30.29], [-2.35, 8.18, 30.28], [-3.42, 9.22, 28.16], [-6.56, 3.85, 28.33], [-8.75, 6.04, 28.42], [-9.85, 7.13, 26.43], [-5.09, 10.86, 27.47], [-1.77, 7.53, 27.3], [0.9, 4.95, 36.35], [3.33, 5.39, 36.4], [1.34, 7.38, 36.4], [-5.56, 2.79, 34.43], [-0.17, 6.01, 34.43], [1.96, 3.88, 34.44], [0.9, 4.94, 32.35], [3.42, 5.29, 32.38], [1.25, 7.46, 32.38], [-5.56, 2.79, 30.37], [-0.19, 6.02, 30.3], [1.96, 3.89, 30.26], [0.93, 5.02, 28.21], [3.5, 5.24, 28.23], [1.06, 7.48, 28.29], [0.11, 8.57, 26.14], [-0.37, 5.72, 26.11], [2.12, 3.76, 26.56], [-6.28, 6.39, 36.35], [-3.86, 6.83, 36.4], [-5.84, 8.82, 36.4], [-7.0, 9.97, 34.43], [-7.35, 7.44, 34.43], [-5.22, 5.32, 34.44], [-6.28, 6.38, 32.35], [-3.77, 6.73, 32.38], [-5.93, 8.9, 32.38], [-7.0, 9.97, 30.32], [-7.35, 7.43, 30.27], [-5.22, 5.31, 30.28], [-6.28, 6.38, 28.14], [-3.76, 6.58, 28.32], [-5.93, 8.84, 28.37], [-7.05, 10.07, 26.04], [-7.62, 7.87, 26.88], [-5.14, 5.13, 26.36]], "largest_force_eV_per_A": 0.053}, "notes_on_the_results": {"warnings": ["MgGeP₂'s bare levels, and so the dipole, are those of its partly filled plane, and may be far from a real surface's. So may the line-up, where the crystals hardly bond.", "The joined cell has rearranged, moving an atom of P in MgGeP₂ by 3.1 Å and an atom of H in AcH₂ by 1.6 Å, and another search could end elsewhere.", "Alone, the slab of MgGeP₂ has rearranged, moving an atom of P by 1.6 Å. Its bare levels are that slab's, and the work is measured against it.", "The method joins the film to the table's slab again only where under 0.5 J/m² of work is left, so this joined cell is the search's own, and may not be the lowest. A lower one would have a higher work, and could have another line-up and dipole.", "The comparison with measurements had each search's own bare slabs and joined cell, so it doesn't test a work that is found this way."]}, "run_times": ["structure search with the learned potential PET-MAD and D3 (156 atoms): 454 s on 16 vCPUs (AMD EPYC).", "r²SCAN+rVV10 potentials and edges of a bulk crystal in our DFT code (8 atoms): 5 s on 16 vCPUs (AMD EPYC).", "HSE06 band edges of a bulk crystal in our DFT code (8 atoms): 10 s on 16 vCPUs (AMD EPYC).", "r²SCAN+rVV10 relaxation of a slab in our DFT code, 2 runs (72 to 156 atoms): 126 to 4,221 s each on 16 vCPUs (AMD EPYC, Intel Xeon).", "r²SCAN+rVV10 single point of a slab in our DFT code (156 atoms): 754 s on 60 vCPUs (Intel Xeon).", "r²SCAN+rVV10 relaxation of a slab in our DFT code (84 atoms): 289 s on 16 vCPUs (Intel Xeon).", "r²SCAN+rVV10 single point of a slab in our DFT code (84 atoms): 123 s on 16 vCPUs (Intel Xeon).", "r²SCAN+rVV10 single point of a slab in our DFT code (72 atoms): 134 s on 16 vCPUs (AMD EPYC).", "r²SCAN+rVV10 single point of the table's slab in our DFT code (84 atoms): 185 s on 16 vCPUs (Intel Xeon).", "HSE06 band edges of MgGeP₂, at listed points and over the zone, in our DFT code (8 atoms): 14 s on 16 vCPUs (AMD EPYC)."]}